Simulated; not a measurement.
{"film": "amorphous In–Ga–Zn oxide (In:Ga:Zn = 2:1:1)", "defect": "a doubly ionised oxygen vacancy", "series": "Oxygen vacancies in whole cells of amorphous In–Ga–Zn oxides, from film to film", "method": "Plane-wave PAW DFT in our DFT code, at the one k-point (¼, ¼, ¼) and at the film's own fixed lattice. r²SCAN found the structures, with the middle of a smooth cutoff at 330 eV in the searches and then at 540 eV. HSE06, DD-PBE0 and HISS are single points at those structures, at 510 eV. DD-PBE0 has 1/ε∞ = 0.267 of exact exchange, by the film's calculated ε∞, and HISS is a double range-separated hybrid. An even number of electrons was relaxed without spin, and then tested for a lower magnetic state in r²SCAN, but not in the hybrids. \"HSE06, relaxed\" has each structure converged again in HSE06. The search alone was at the k-point (½, ½, ½). A site is named by the metals about its O in the perfect film. A vacancy's site is the O's place that is left over when all O are matched to those by the least movement. The vacancy was relaxed at every O, and again with each near O halfway into it. Further starts came from a learned potential, which relaxed nine hard shakes at every O, and annealed the 16 lowest sites for 16 ps at up to 900 K. The neutral vacancy was relaxed at every O and about the lowest ionised forms, with metals drawn together, but had no anneal of its own, which may raise the level. A neutral form counts only if it keeps its electrons, though one that gives them to the conduction band may lie lower. A minimum or a hop wasn't kept if its atoms that move over 0.5 Å (16 or more, for a neutral form) form a chain across the cell, and so join their own images. A glass can relax for good when it's disturbed. So at low or limiting minima the defect was undone and the film relaxed, and any gain of over 0.05 eV was added back there, and at each minimum that is nearer to that film than to the first. That test can miss a gain, so a low site may still owe some of its depth to one. It can also find a gain that a form hadn't taken, which puts that form too high. A vacancy's O was put back in its own place and in other holes, 24 of them for the lowest sites. Hops between those minima were then tried in rounds, the likeliest to carry the flow first, by nudged elastic bands, and each saddle was converged and relaxed down both sides. It gets the lesser of their gains, and lies no lower than either. A converged elastic band also joins its own ends, at its top, and a low one that failed to was run longer, with twice the images. A band can step over a narrow saddle or a gain, or pass through a minimum or a hop that spans the cell, and so may join its ends too low. A minimum's chain across the cell was counted from the first film. But once the search had ended, up to two refused minima of charge +2 were tested further, if they lay over 0.05 eV under the lowest and had no chain as counted from a film that had relaxed for good. Each was kept if it stayed that low after more tests for a gain, and also after allowing for its change against plain vacancies in a cell four times as large. A gain that those tests found was also added back at any kept minimum that is nearer to its film than to every earlier one. The long-range barrier is the top of the lowest way that was found from a site to its own periodic image, over the cell's lowest site, without the zero-point energy. The diffusivity D is that of one defect in equilibrium on the whole periodic network, as the mean of three axes. The search aims at the lowest way in any direction, so D is often that of one channel, which repeats from cell to cell. Rates are from harmonic transition-state theory with quantum modes and no thermal expansion, times Skodje and Truhlar's tunnelling factor for a parabolic barrier. A prefactor is one saddle's rate divided by exp(−barrier/kT), so it includes the zero-point energy, which the barrier leaves out. Every method's rate has r²SCAN's prefactor, in which any other mode within 15 cm⁻¹ of zero counts as 15. The modes are the whole cell's, at the search's settings. A site's share of the time includes its vibrations' free energy, and a rate from the lowest site counts only for that site's share. Only the sites and saddles that matter most were converged at 540 eV, and have their own hybrids and modes. The rest keep the search's energies, moved as those moved on average, though a hybrid can reorder them by a few tenths of an eV. A linear fit of ours, of the hybrids' energies to interatomic distances, then picked any further minima of charge +2 that a hybrid might put under the lowest, and up to three of those were converged too. One was passed over if it lay in another relaxed film, or if its own or a neighbour's undoing showed a gain in r²SCAN, or by that fit one of over half its depth in a hybrid. No value is the fit's. It also picked saddles to converge, where their assumed heights made a hybrid's way across seem too low or too high. A step's free energy is never taken as lower than that of either end. Where unconverged minima more than halved D in that way, the weightiest were converged too. A missed hop would make D too low, and a missed deeper site too high. A real film also has rarer and deeper sites than one cell, and other defects that trap, so fewer defects should move more slowly there. A formation energy has the Fermi level at the same method's conduction edge, with the atoms at rest, counts O from ½O₂ and H from ½H₂, and has Kumagai and Oba's correction for a charge's images, as the mean over the cell's converged structures at that charge. The level is the Fermi level at which the lowest forms that were found at the two charges tie, wherever they lie in the cell. It's counted from that edge, so one in the gap is negative. D is the vacancy's, as the net flow of O that it carries, and not a tracer's. D at the edge is for the Fermi level at the conduction edge, if the ionised vacancy freely becomes the cell's lowest neutral one, which is assumed not to move. That one's hops would raise it, and a lower neutral form would lower it. It leaves out the charge +1, and the change in vibrations between those two. In, Ga and Zn count as bonded to O within 2.65, 2.35 and 2.5 Å, and to H within 2.45, 2.2 and 2.25. A bond to O is broken or made if it passes that by 0.15 Å on both sides.", "film's_making": "The film is modelled by 8 cubic, periodic and stoichiometric cells of 171 atoms, with no surface and no hydrogen of their own. A learned potential cooled each from a melt, at 10 K/ps from 1,900 to 700 K, at no pressure. r²SCAN relaxed the cells to zero pressure, though a cube keeps a shear stress of about 1 GPa, and aged them: it put a vacancy (neutral, and +2) or a proton at each O, or a hydride beside each metal atom, relaxed, undid that and relaxed again, and kept any form that was over 0.04 eV lower with no O–O or metal–metal bond. A wider search can still find lower ones. A sputtered or ALD film isn't made so, and its structure may differ.", "known_errors": "An ionised vacancy's change fills much of so small a cell, so one cell's figures are rough. In six cells of different compositions, r²SCAN's search went on with more starts at every O, about 65% more hops and a longer anneal at 1,000 K. That found a lower way across in three, by 0.10 to 0.32 eV, and moved the barrier by 0.13 eV (root mean square; 9%) and D at 300 °C by 0.9 of a decade. In 12 cells the lowest site and the two weightiest saddles were converged again in a cell eight times as large, in r²SCAN at the lower cutoff and with no new search. The heights of 19 saddles moved by 0.27 eV (root mean square; 19% of the mean barrier), and by up to 0.8, while 5 didn't converge. None of those cells was of lowered density. A minimum that is nearer to several relaxed films than to the first takes the greatest of their gains, which may be too much. At the search's own sites every method takes r²SCAN's gain, which the lowest has in about a third of the cells. Some of a site's depth in a hybrid may be a gain of the film's that r²SCAN lacks. The remaining tests were of single hops in such films. At the full cutoff and with opposite finite differences, 12 hops' r²SCAN prefactors moved by 0.08 of a decade (root mean square; 20%), but the harmonic approximation itself wasn't tested. At the same structures, 31 r²SCAN barriers differed in VASP by 0.05 eV (root mean square; 6%). Against the RPA at the same structures, 36 barriers of defects with H were on average 12% lower in r²SCAN, and 7 to 8% in HSE06 and DD-PBE0, while HISS's scattered by 12%. For 24 of bare vacancies, the root mean square difference was 5% in HSE06 and DD-PBE0, 10% in r²SCAN and 14% in HISS.", "lab_check": "We found no measured barrier or rate that is known to be this defect's, so these values are unchecked. Models of films' anneals and transistors' drift that were built on like calculations have missed their tests against measurements.", "cell": {"name": "cell 7", "atoms": "In36 Ga18 Zn18 O99", "side_Å": 13.11, "film's_density_g/cm³": 6.1, "defects_per_cm³": "4e+20"}, "search": "732 relaxations and 630 tried hops gave 563 minima and 295 saddles that were kept. Of those, 6 sites and 14 tops were converged at 540 eV and kept, which in r²SCAN at 300 °C have 95% of the defect's time and 79% of the resistance. The main ones are given.", "lowest_sites": [{"site": "O 83 (In2Ga2)", "film's_change": {"furthest_move": "Ga by 1.31 Å", "move_over_0.5_Å": "2 Ga, 2 Zn, 6 O and 1 In", "bonds_broken": "2 In–O, 2 Ga–O and 2 Zn–O", "bonds_made": "5 In–O, 2 Ga–O and 2 Zn–O"}, "over_the_lowest_eV": {"r²SCAN": 0.0, "HSE06": 0.0, "DD-PBE0": 0.0, "HISS": 0.0, "HSE06, relaxed": 0.0}, "share_of_the_defect's_time_in_r²SCAN": {"100 °C": "15%", "400 °C": "8%"}}, {"site": "O 83 (In2Ga2)", "film's_change": {"furthest_move": "Ga by 1.32 Å", "move_over_0.5_Å": "2 Ga, 9 O, 2 Zn and 2 In", "bonds_broken": "2 In–O, 2 Ga–O and 2 Zn–O", "bonds_made": "6 In–O, 2 Ga–O and 3 Zn–O"}, "over_the_lowest_eV": {"r²SCAN": 0.02, "HSE06": 0.0, "DD-PBE0": 0.0, "HISS": 0.01, "HSE06, relaxed": 0.0}, "share_of_the_defect's_time_in_r²SCAN": {"100 °C": "6%", "400 °C": "5%"}}, {"site": "O 83 (In2Ga2)", "film's_change": {"furthest_move": "In by 1.58 Å", "move_over_0.5_Å": "3 In, 2 Ga, 12 O and 1 Zn", "bonds_broken": "7 In–O, 2 Ga–O and 1 Zn–O", "bonds_made": "6 In–O, 2 Ga–O and 2 Zn–O"}, "over_the_lowest_eV": {"r²SCAN": 0.05, "HSE06": 0.24, "DD-PBE0": 0.27, "HISS": 0.46, "HSE06, relaxed": 0.22}, "share_of_the_defect's_time_in_r²SCAN": {"100 °C": "45%", "400 °C": "32%"}}, {"site": "O 83 (In2Ga2)", "film's_change": {"furthest_move": "In by 1.58 Å", "move_over_0.5_Å": "3 In, 2 Ga and 7 O", "bonds_broken": "5 In–O, 2 Ga–O and 1 Zn–O", "bonds_made": "5 In–O, 2 Ga–O and 2 Zn–O"}, "over_the_lowest_eV": {"r²SCAN": 0.12, "HSE06": 0.34, "DD-PBE0": 0.37, "HISS": 0.57}, "share_of_the_defect's_time_in_r²SCAN": {"100 °C": "16%", "400 °C": "32%"}, "notes": ["Converging it again in HSE06 moved an atom by 0.7 Å, to another structure, so that has no value."]}], "lowest_way_across_in_r²SCAN": {"steps": 13, "sites": "O 95 (In2Ga), O 91 (In2Ga), O 95 (In2Ga), O 162 (In3Zn), O 149 (In3Zn), O 120 (In3Zn), O 96 (In3), O 95 (In2Ga)"}, "limiting_steps": [{"step": "the film rearranges about the defect", "top": "a saddle", "sites": ["InGaZn2"], "O_moves_Å": 1.72, "film's_change": {"furthest_move": "O by 1.72 Å", "move_over_0.5_Å": "2 O", "bonds_broken": "1 In–O and 1 Zn–O", "bonds_made": "1 In–O and 1 Zn–O"}, "moving_O's_metals": "In at 1.97 Å (5 O), In at 2.03 Å (6 O)", "atoms_within_3.5_Å_of_the_moving_O_xyz": "O 0.00 0.00 0.00; In -1.74 0.60 0.71; In 1.51 -1.25 -0.53; Zn 1.82 1.63 0.89; O 0.57 1.30 2.35; O 1.45 -1.82 1.63; Ga 0.80 -0.49 2.74; O -1.99 1.87 -1.00; O 2.89 0.37 -0.24; O -1.05 -0.99 2.61; In -0.67 -2.69 1.40; O 1.03 1.52 -2.55; In -0.14 2.88 -1.41; O 1.06 -1.69 -2.60; O 0.31 -3.26 -0.39; O -3.28 -0.45 -0.45", "imaginary_wavenumber_cm⁻¹": 126, "over_the_lowest_site_eV": {"r²SCAN": 1.43, "HSE06": 1.62, "DD-PBE0": 1.67, "HISS": 2.02, "HSE06, relaxed": 1.62}, "prefactor_from_r²SCAN's_lowest_site_THz": {"100 °C": 430.0, "200 °C": 320.0, "300 °C": 280.0, "400 °C": 250.0}, "share_of_the_network's_resistance_in_r²SCAN": {"100 °C": "36%", "400 °C": "24%"}}, {"step": "the film rearranges about the defect", "top": "a saddle", "sites": ["InGaZn2"], "O_moves_Å": 1.0, "film's_change": {"furthest_move": "O by 1.83 Å", "move_over_0.5_Å": "5 O and 1 In", "bonds_broken": "4 In–O, 1 Ga–O and 1 Zn–O", "bonds_made": "2 In–O and 1 Zn–O"}, "moving_O's_metals": "In at 2.02 Å (4 O), In at 2.21 Å (6 O), In at 2.21 Å (6 O)", "atoms_within_3.5_Å_of_the_moving_O_xyz": "O 0.00 0.00 0.00; In 1.43 0.26 -1.40; In -2.02 -0.80 0.40; In 0.50 0.34 2.13; O 1.90 -1.66 1.20; O -1.06 -1.18 2.39; O -2.60 1.22 0.84; O -0.14 2.37 1.94; O -1.17 -2.84 0.03; In 0.92 -3.03 0.01; O 0.79 1.62 -2.73; O -2.72 -1.19 -1.51; Ga -1.62 2.78 0.91; O 3.36 0.29 -0.65; O 2.58 0.73 2.17", "imaginary_wavenumber_cm⁻¹": 25, "over_the_lowest_site_eV": {"r²SCAN": 1.45, "HSE06": 1.68, "DD-PBE0": 1.74, "HISS": 2.16}, "prefactor_from_r²SCAN's_lowest_site_THz": {"100 °C": 430.0, "200 °C": 310.0, "300 °C": 260.0, "400 °C": 230.0}, "share_of_the_network's_resistance_in_r²SCAN": {"100 °C": "23%", "400 °C": "33%"}, "notes": ["Here, a run in relaxed HSE06 failed."]}, {"step": "O moves into the vacancy", "top": "a saddle", "sites": ["In3", "In2Ga"], "O_moves_Å": 1.23, "film's_change": {"furthest_move": "O by 1.61 Å", "move_over_0.5_Å": "6 O and 1 In", "bonds_broken": "4 In–O and 1 Ga–O", "bonds_made": "3 In–O, 1 Ga–O and 1 Zn–O"}, "moving_O's_metals": "Ga at 1.81 Å (4 O), In at 2.14 Å (6 O)", "atoms_within_3.5_Å_of_the_moving_O_xyz": "O 0.00 0.00 0.00; Ga 0.01 1.02 -1.49; In 1.31 -1.68 0.18; In -2.62 -0.27 0.43; O 0.96 -1.36 2.34; O -2.40 1.77 0.28; O 1.51 0.59 -2.53; In 1.49 2.38 1.07; O 0.69 2.80 -0.94; O -2.37 -1.63 -1.14; O -0.15 -3.24 0.42; O -1.29 1.74 -2.56; O 3.24 -0.95 0.05; O 1.09 -2.45 -2.09", "imaginary_wavenumber_cm⁻¹": 79, "over_the_lowest_site_eV": {"r²SCAN": 1.32, "HSE06": 1.26, "DD-PBE0": 1.27, "HISS": 1.34, "HSE06, relaxed": 1.22}, "prefactor_from_r²SCAN's_lowest_site_THz": {"100 °C": 9.5, "200 °C": 11.0, "300 °C": 11.0, "400 °C": 12.0}, "share_of_the_network's_resistance_in_r²SCAN": {"100 °C": "18%", "400 °C": "9%"}, "sets_the_barrier_in": ["HSE06", "DD-PBE0"]}, {"step": "O moves into the vacancy", "top": "a saddle", "sites": ["In3", "In2Ga"], "O_moves_Å": 1.63, "film's_change": {"furthest_move": "O by 1.63 Å", "move_over_0.5_Å": "3 O and 2 In", "bonds_broken": "2 In–O and 1 Ga–O", "bonds_made": "5 In–O"}, "moving_O's_metals": "Ga at 1.82 Å (4 O), In at 2.12 Å (5 O)", "atoms_within_3.5_Å_of_the_moving_O_xyz": "O 0.00 0.00 0.00; Ga -0.06 1.00 -1.51; In 1.24 -1.71 0.18; In -2.78 -0.35 0.48; In 1.50 2.23 1.10; O 0.70 2.70 -0.88; O 0.95 -1.48 2.34; O -2.44 1.67 0.17; O 1.42 0.51 -2.55; O -2.45 -1.70 -1.10; O -0.18 -3.32 0.44; O 3.21 -1.10 0.06; O 1.03 -2.53 -2.03; O -1.24 1.87 -2.66", "imaginary_wavenumber_cm⁻¹": 87, "over_the_lowest_site_eV": {"r²SCAN": 1.29, "HSE06": 1.26, "DD-PBE0": 1.28, "HISS": 1.37, "HSE06, relaxed": 1.22}, "prefactor_from_r²SCAN's_lowest_site_THz": {"100 °C": 3.1, "200 °C": 3.4, "300 °C": 3.5, "400 °C": 3.6}, "share_of_the_network's_resistance_in_r²SCAN": {"100 °C": "14%", "400 °C": "5%"}, "sets_the_barrier_in": ["r²SCAN", "HSE06, relaxed"]}, {"step": "O moves into the vacancy", "top": "a saddle", "sites": ["In2Zn", "In2Ga"], "O_moves_Å": 1.7, "film's_change": {"furthest_move": "O by 1.70 Å", "move_over_0.5_Å": "2 O, 1 Zn and 1 In", "bonds_broken": "2 In–O and 1 Zn–O", "bonds_made": "1 In–O and 1 Zn–O"}, "moving_O's_metals": "Ga at 1.82 Å (4 O), Zn at 1.93 Å (4 O), In at 2.46 Å (7 O)", "atoms_within_3.5_Å_of_the_moving_O_xyz": "O 0.00 0.00 0.00; Ga 0.12 -1.00 -1.51; Zn -0.81 0.48 1.68; In -0.16 2.08 -1.31; O 1.87 1.71 -0.77; In 2.38 0.79 1.09; O -1.82 1.95 0.76; O -0.42 0.36 -2.76; O 0.93 0.82 2.54; O -0.71 -2.57 -1.07; O 1.80 -1.22 -2.30", "imaginary_wavenumber_cm⁻¹": 97, "over_the_lowest_site_eV": {"r²SCAN": 1.01, "HSE06": 1.21, "DD-PBE0": 1.25, "HISS": 1.6, "HSE06, relaxed": 1.21}, "prefactor_from_r²SCAN's_lowest_site_THz": {"100 °C": 500.0, "200 °C": 370.0, "300 °C": 320.0, "400 °C": 290.0}, "share_of_the_network's_resistance_in_r²SCAN": {"100 °C": "0%", "400 °C": "0%"}, "sets_the_barrier_in": ["HISS"]}], "long-range_barrier_eV": {"r²SCAN": 1.29, "HSE06": 1.26, "DD-PBE0": 1.27, "HISS": 1.6, "HSE06, relaxed": 1.22}, "its_range_across_methods": {"eV": 0.38, "percent_of_their_mean": 28}, "that_barrier_plus_the_lowest_site's_formation_energy_eV": {"r²SCAN": 2.83, "HSE06": 2.89, "DD-PBE0": 3.64, "HISS": 4.06, "HSE06, relaxed": 2.93}, "plainly_relaxed_vacancies_over_the_lowest_site_in_r²SCAN_eV": {"least": 0.35, "median": 1.7}, "level_(+2/0)_between_the_lowest_forms,_from_the_conduction_edge_eV": {"r²SCAN": 0.42, "HSE06": 0.28, "DD-PBE0": -0.07, "HISS": 0.09, "HSE06, relaxed": 0.23}, "diffusivity": {"100 °C": {"log10_of_D_in_cm²/s": {"r²SCAN": -19.1, "HSE06": -18.5, "DD-PBE0": -18.7, "HISS": -21.4, "HSE06, relaxed": -17.9}, "range_in_decades": 3.5, "log10_of_D_at_the_edge": {"r²SCAN": -19.1, "HSE06": -18.5, "DD-PBE0": -20.4, "HISS": -21.4, "HSE06, relaxed": -17.9}}, "200 °C": {"log10_of_D_in_cm²/s": {"r²SCAN": -15.3, "HSE06": -14.9, "DD-PBE0": -15.1, "HISS": -17.0, "HSE06, relaxed": -14.4}, "range_in_decades": 2.6, "log10_of_D_at_the_edge": {"r²SCAN": -15.3, "HSE06": -14.9, "DD-PBE0": -16.3, "HISS": -17.0, "HSE06, relaxed": -14.4}}, "300 °C": {"log10_of_D_in_cm²/s": {"r²SCAN": -12.8, "HSE06": -12.6, "DD-PBE0": -12.7, "HSE06, relaxed": -12.1}, "range_in_decades": 2.0, "log10_of_D_at_the_edge": {"r²SCAN": -12.8, "HSE06": -12.6, "HSE06, relaxed": -12.1}}, "400 °C": {"log10_of_D_in_cm²/s": {"r²SCAN": -11.1, "HSE06": -10.9, "DD-PBE0": -11.0, "HISS": -12.2, "HSE06, relaxed": -10.5}, "range_in_decades": 1.6, "log10_of_D_at_the_edge": {"r²SCAN": -11.1, "HSE06": -10.9, "DD-PBE0": -11.8, "HISS": -12.2, "HSE06, relaxed": -10.5}}}, "Arrhenius_fit_of_D": {"activation_energy_eV": {"r²SCAN": 1.34, "HSE06": 1.26, "DD-PBE0": 1.28, "HISS": 1.54, "HSE06, relaxed": 1.23}, "log10_of_D0_in_cm²/s": {"r²SCAN": -1.1, "HSE06": -1.5, "DD-PBE0": -1.4, "HISS": -0.6, "HSE06, relaxed": -1.3}}, "notes": ["The defect was undone at 52 minima of charge +2, and gains of up to 0.48 eV were added back at 53 of all 563. Without that, r²SCAN's barrier in the search would be 1.51 eV and not 1.29.", "At 2 of the converged sites and tops the run in relaxed HSE06 failed or moved away, so the HSE06 single point stands in, plus the others' mean change on relaxing."], "run_times": ["rough r²SCAN relaxations of a search, in our DFT code (171 atoms): 40 s on 8 vCPUs (AMD EPYC).", "rough r²SCAN searches for saddles, from guesses or nudged elastic bands, with their descents, in our DFT code, 208 runs (170 atoms): 24 to 157 s each on one H200.", "rough r²SCAN relaxations of a search, in our DFT code, 200 runs (171 atoms): 8 to 52 s each on one H200.", "rough r²SCAN searches for saddles, from guesses or nudged elastic bands, with their descents, in our DFT code, 2 runs (170 atoms): 59 to 66 s each on one H100.", "rough r²SCAN nudged elastic bands with twice the images, and their saddles and descents, in our DFT code, 3 runs (170 atoms): 58 to 75 s each on one H200.", "rough r²SCAN relaxations of a search, in our DFT code, 2 runs (171 atoms): 10 to 31 s each on one H100.", "r²SCAN relaxation and single point, in our DFT code, 8 runs (170 atoms): 13 to 15 s each on one H200.", "single points in HSE06, DD-PBE0, HISS, with the search for lower states, in our DFT code, 15 runs (170 atoms): 39 to 81 s each on one H200.", "HSE06 relaxation and single point, in our DFT code, 8 runs (170 atoms): 21 to 51 s each on one H200.", "the whole cell's rough r²SCAN force constants, by finite differences, in our DFT code, 13 runs (170 atoms): 121 to 163 s each on one H200.", "r²SCAN saddle search and single point, in our DFT code, 7 runs (170 atoms): 13 to 20 s each on one H200.", "HSE06 saddle search and single point, in our DFT code, 6 runs (170 atoms): 28 to 42 s each on one H200.", "the molecule O₂ in each method, in our DFT code (2 atoms): 291 s on 8 vCPUs (AMD EPYC).", "r²SCAN saddle search and single point, in our DFT code, 5 runs (170 atoms): 229 to 413 s each on 8 vCPUs (AMD EPYC, Intel Xeon).", "single points in HSE06, DD-PBE0, HISS, with the search for lower states, in our DFT code, 5 runs (170 atoms): 41 to 60 s each on one H100.", "HSE06 saddle search and single point, in our DFT code, 5 runs (170 atoms): 30 to 40 s each on one H100.", "the whole cell's rough r²SCAN force constants, by finite differences, in our DFT code, 5 runs (170 atoms): 135 to 159 s each on one H100."]}